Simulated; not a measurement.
{"property": "segregation of a dopant, solute or vacancy to a planar fault", "host": "Ru", "host_structure": "hcp", "fault": "coherent twin boundary on (1 0 -1 2)", "guest": "Rh on a site of Ru", "series": ["Guests on sites of Ru at the coherent twin boundary on (1 0 -1 2) in hcp Ru"], "definition": "A segregation energy is that of the cell with the guest at a site, less that with it at the reference, 8.2 Å from the fault's middle. A negative one means that the fault binds the guest. The crystal is mirrored across the boundary.", "method": "r²SCAN, with plane waves and PAW, in a fixed periodic cell of 264 sites, in which the faults lie 17 Å apart and the guest 10.3 Å from its images. The learned potential PET-MAD, which knows no charge, relaxed 15 starts, with the guest or its neighbours pushed off each site. r²SCAN relaxed every atom, from each ideal site, keeping each start's symmetry. The plane waves faded out smoothly about a cutoff of 450 eV, with Gaussian smearing of 0.2 eV, and energies are taken to zero width. It was relaxed on 3×3×1 k-points, and its energy is on 6×6×2. The DFT code's search for lower electronic states ran on each final structure, on the coarser mesh, and included magnetic ones. PBEsol and RPBE repeated the main sites as single points on r²SCAN's structures, at 360 and 360 eV. The structures were scaled by 0.996 for PBEsol and 1.011 for RPBE, which brings the pure host to that functional's own volume. There is no spin–orbit coupling, and no vibration or temperature. Neighbours are listed out to 3.22 Å, or to 1.22 times the nearest one's distance if that is more.", "known_errors": "These segregation energies haven't been checked against measurements. Wider or longer cells, or denser k-meshes, moved the energies of ten substitutional solutes in nonmagnetic elemental metals by 0.005 eV (5%) on average, and at most by 0.02. Larger cells weren't tried in compounds. A search with three times the starts and no symmetry changed one of 13 cases drawn at random, none of them an interstitial, by over 0.01 eV. That was Ni in TiN, by 0.06, which can leave its site in several directions. A metal's expansion is an estimate, corrected by the finer mesh's stress and a guessed stiffness, and can differ by 0.05 Å from its relaxed structure's.", "segregation_energy_on_the_tighter_site_in_the_fault's_middle_plane_eV": {"r2SCAN": 0.037, "PBEsol": 0.028, "RPBE": 0.037}, "agreement": "The methods agree on the sign. They span 0.009, or 26% of their mean size.", "lowest_site_near_the_fault": {"height_ang": 0.0, "segregation_energy_eV": {"r2SCAN": -0.083, "PBEsol": -0.069, "RPBE": -0.085}}, "sites": [{"height_ang": 0.0, "segregation_energy_eV": {"r2SCAN": 0.037, "PBEsol": 0.028, "RPBE": 0.037}, "r2SCAN": {"without_the_guest": {"neighbours_ang": "4 Ru at 2.530, 1 Ru at 2.589, 4 Ru at 2.641, 2 Ru at 2.704", "bader_charge_e": -0.01}, "neighbours_ang": "4 Ru at 2.544, 1 Ru at 2.611, 4 Ru at 2.646, 2 Ru at 2.705", "move_off_the_site_ang": 0.01, "bader_charge_e": -0.25, "segregation_on_the_coarser_mesh_eV": 0.03}}, {"height_ang": 0.0, "segregation_energy_eV": {"r2SCAN": -0.083, "PBEsol": -0.069, "RPBE": -0.085}, "r2SCAN": {"without_the_guest": {"neighbours_ang": "1 Ru at 2.589, 4 Ru at 2.669, 2 Ru at 2.704, 4 Ru at 2.928, 2 Ru at 2.934", "bader_charge_e": 0.01}, "neighbours_ang": "1 Ru at 2.584, 4 Ru at 2.697, 2 Ru at 2.716, 4 Ru at 2.919, 2 Ru at 2.947", "move_off_the_site_ang": 0.02, "bader_charge_e": -0.2, "segregation_on_the_coarser_mesh_eV": -0.084}}, {"height_ang": -1.31, "segregation_energy_eV": {"r2SCAN": -0.025}, "r2SCAN": {"without_the_guest": {"neighbours_ang": "1 Ru at 2.619, 2 Ru at 2.641, 2 Ru at 2.647, 2 Ru at 2.669, 2 Ru at 2.704, 2 Ru at 2.715, 1 Ru at 2.802", "bader_charge_e": -0.01}, "neighbours_ang": "1 Ru at 2.640, 4 Ru at 2.648, 2 Ru at 2.695, 2 Ru at 2.712, 2 Ru at 2.721, 1 Ru at 2.816", "move_off_the_site_ang": 0.0, "bader_charge_e": -0.24, "segregation_on_the_coarser_mesh_eV": -0.027}}, {"height_ang": -7.66, "segregation_energy_eV": {"r2SCAN": 0.011}, "r2SCAN": {"without_the_guest": {"neighbours_ang": "3 Ru at 2.635, 2 Ru at 2.644, 1 Ru at 2.652, 4 Ru at 2.704, 2 Ru at 2.709", "bader_charge_e": 0.0}, "neighbours_ang": "3 Ru at 2.647, 2 Ru at 2.655, 1 Ru at 2.663, 4 Ru at 2.711, 2 Ru at 2.715", "move_off_the_site_ang": 0.0, "bader_charge_e": -0.23, "segregation_on_the_coarser_mesh_eV": 0.006}}, {"height_ang": -8.18, "role": "the reference", "stands_at_eV": 0.0, "r2SCAN": {"without_the_guest": {"neighbours_ang": "4 Ru at 2.637, 2 Ru at 2.654, 2 Ru at 2.697, 2 Ru at 2.704, 2 Ru at 2.709", "bader_charge_e": 0.0}, "neighbours_ang": "4 Ru at 2.650, 2 Ru at 2.664, 2 Ru at 2.704, 2 Ru at 2.710, 2 Ru at 2.715", "move_off_the_site_ang": 0.0, "bader_charge_e": -0.23}}], "relaxation_volume_at_the_reference_from_the_cell's_pressure_r2SCAN_ang3": 0.1, "clean_fault_r2SCAN": {"energy_mJ_per_m2": 981, "expansion_along_the_normal_ang": 0.09, "volume_for_each_site_ang3": 13.57}, "perfect_crystal_r2SCAN": {"space_group": "P6_3/mmc (194)", "unstrained_cell_to_which_the_indices_refer": {"a_ang": 2.704, "b_ang": 2.704, "c_ang": 4.263, "alpha": 90.0, "beta": 90.0, "gamma": 120.0}, "bulk_modulus_at_fixed_shape_and_sites_GPa": 338}, "structures_r2SCAN": {"about": "The atoms are those nearest the guest, in Å from it, with z along the fault's normal.", "cell_ang": [[8.113, -6.333, 0.0], [8.113, 6.333, 0.0], [0.0, 0.0, 34.85]], "at_a_height_of_0.0_ang": ["Rh 0.000 0.000 0.000", "Ru -1.356 -0.889 -1.960", "Ru -1.356 -0.889 1.960", "Ru 1.356 -0.889 -1.960", "Ru 1.356 -0.889 1.960", "Ru 0.000 -2.611 0.000", "Ru -1.360 1.850 -1.314", "Ru -1.360 1.850 1.314", "Ru 1.360 1.850 -1.314", "Ru 1.360 1.850 1.314", "Ru 2.705 -0.009 0.000", "Ru -2.705 -0.009 0.000", "Ru 0.000 0.870 -3.446", "Ru 0.000 0.870 3.446", "Ru 0.000 3.740 0.000", "Ru 2.699 -2.596 0.000", "Ru -2.699 -2.596 0.000", "Ru 0.000 -2.880 -2.916", "Ru 0.000 -2.880 2.916", "Ru -2.704 0.870 -3.451", "Ru -2.704 0.870 3.451", "Ru 2.704 0.870 -3.451", "Ru 2.704 0.870 3.451", "Ru 0.000 3.452 -2.920", "Ru 0.000 3.452 2.920", "Ru 4.058 -0.883 -1.952", "Ru 4.058 -0.883 1.952", "Ru -4.058 -0.883 -1.952", "Ru -4.058 -0.883 1.952", "Ru -2.706 3.738 0.000"], "at_the_reference": ["Rh 0.000 0.000 0.000", "Ru 0.000 -0.285 -2.633", "Ru 0.000 2.597 0.527", "Ru -1.354 0.861 2.110", "Ru 1.354 0.861 2.110", "Ru 1.355 -2.026 -1.074", "Ru -1.355 -2.026 -1.074", "Ru 1.357 -1.742 1.560", "Ru -1.357 -1.742 1.560", "Ru 2.710 -0.001 0.004", "Ru -2.710 -0.001 0.004", "Ru -1.352 1.736 -1.589", "Ru 1.352 1.736 -1.589", "Ru 0.000 -0.872 3.650", "Ru -2.703 2.585 0.520", "Ru 2.703 2.585 0.520", "Ru 2.704 -0.277 -2.622", "Ru -2.704 -0.277 -2.622", "Ru 0.000 -3.748 0.519", "Ru 0.000 2.875 3.157", "Ru 0.000 -2.873 -3.165", "Ru 2.705 -0.871 3.651", "Ru -2.705 -0.871 3.651", "Ru -1.353 4.317 -1.066", "Ru 1.353 4.317 -1.066", "Ru -4.059 0.855 2.100", "Ru 4.059 0.855 2.100", "Ru 2.705 -3.748 0.520", "Ru -2.705 -3.748 0.520", "Ru 4.057 -2.019 -1.066"]}, "run_times": ["r²SCAN relaxation of the perfect crystal, in the DFT code (2 atoms): 19 s on 8 vCPUs (AMD EPYC).", "a search of a boundary's structures on the learned potential PET-MAD (44 atoms): 78 s on 16 vCPUs (AMD EPYC).", "r²SCAN relaxation of a fault, with single points of it and of the perfect crystal, in the DFT code (44 atoms): 1,285 s on 16 vCPUs (AMD EPYC).", "a search of a guest's sites and forms on the learned potential PET-MAD (264 atoms): 63 s on 16 vCPUs (Intel Xeon).", "r²SCAN runs of the wide cell without a guest, in the DFT code, 2 runs (264 atoms): 345 to 813 s each on 16 vCPUs (AMD EPYC).", "r²SCAN relaxation and single point of a guest at one site, in the DFT code, 5 runs (264 atoms): 160 to 191 s each on one H200.", "PBEsol search for the perfect crystal's volume, in the DFT code (2 atoms): 7 s on 8 vCPUs (AMD EPYC).", "PBEsol single points on r²SCAN's structures, in the DFT code, 3 runs (264 atoms): 2,147 to 2,262 s each on 32 vCPUs (AMD EPYC).", "RPBE search for the perfect crystal's volume, in the DFT code (2 atoms): 9 s on 8 vCPUs (AMD EPYC).", "RPBE single points on r²SCAN's structures, in the DFT code, 3 runs (264 atoms): 1,980 to 2,818 s each on 32 vCPUs (AMD EPYC, Intel Xeon)."]}